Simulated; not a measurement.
{"material": "P4/mmm Sr₂Nb₅O₉(001) on P4₂/mnm MgF₂(100)", "family": "metals on semiconductors and insulators", "design": {"substrate": "MgF2", "film": "Sr2Nb5O9", "fit": 1}, "method": "One abrupt interface between two stoichiometric slabs in vacuum, at 0 K, with the film strained to the substrate. Indices are on the axes of each space group's standard setting. Each crystal was relaxed beforehand in r²SCAN+rVV10 in VASP. The learned potential PET-MAD ranked its faces and endings, and with D3 chose the arrangement, and but for magnetic metals and some other magnets set the film's thinning and inner displacements and each slab's far face, which DFT holds as they are. r²SCAN+rVV10 in our DFT code (PAW, 480 eV, dipole correction) relaxed up to 6 Å on each side of the interface, and the same atoms of each slab alone, for up to three pairs of endings. The values are those of the pair with the highest work of separation less the cost of its two cuts, which is the potential's less what the bare slabs gain in DFT. Band edges are those of the unstrained bulk crystals in HSE06, plus any spin–orbit shift from r²SCAN in VASP, lined up by the atoms' potentials in each slab's middle, and followed to the interface along any field there.", "check_against_measurements": {"summary": "The barriers were compared with published measurements on 249 pairs, whatever face was measured and with a pair's two barriers related by its measured gap, and were 0.45 eV off for electrons and 0.53 for holes (root mean square), with the largest misses on wide gaps. Their differences between two substrates under one metal beat predicting none, though for electrons only narrowly without the gaps of over 5 eV, but those between two metals on one substrate didn't: they were 0.44 eV off against 0.38, though 70% of those measured at 0.2 eV or more had the right sign. The works were compared with those of 62 pairs, mostly from liquid drops on ceramics or glass and then raised by 28% (the median by which the solid metals' calculated surface energies exceed their liquids' measured surface tensions), and were 0.76 J/m² too high on average, most of all on nitrides, SiC and diamond, and their differences were worse than predicting none (1.04 against 0.54 J/m²). The dipole is unchecked. Where two metals' barriers were calculated to differ by 0.65 eV or more, the measured difference was typically a third of that, so a ranking of metals is the calculation's, and may not hold in real contacts. The 25 electron barriers that were calculated at 0.6 eV or less, with 1.5 eV or more for holes, were 0.5 eV too low on average. About a fifth of the library was added after this comparison: most of its magnets, ordered alloys and semimetals, every crystal of over 24 atoms, and those with Pr, Nd or a noble gas. Eleven electron barriers with those metals, seven of them Cr's, were then 0.77 eV off, or 0.43 without Cr on BN, which was 2.2 eV too low. Three more were stopped unfinished.", "properties": {"electron barrier": {"bar": "missed, with an error in a change of substrate of 0.63 eV, against a bar of 0.40 and 1.31 for predicting no change", "least_change_taken_as_resolved": "0.65 eV"}, "hole barrier": {"bar": "missed, with an error in a change of substrate of 0.80 eV, against a bar of 0.40 and 1.71 for predicting no change", "least_change_taken_as_resolved": "0.8 eV"}}, "failed": {"a barrier's change between two metals on one substrate": "an error of 0.44 eV, against a bar of 0.40 and 0.38 for predicting no change", "work of separation": "an error in a change of 1.04 J/m², against a bar of 0.45 and 0.54 for predicting no change"}}, "known_limit": "Against measurements of liquid metals on crystals with a gap, this method's works of separation did worse than predicting no change. They are those of ideal, clean faces, and can be many times the measured ones, above all on diamond, SiC and nitrides.", "warnings": ["Nothing tests how far the two crystals would react in time, or whether this interface could be grown. Other faces, endings or oxygen contents can give very different values."], "substrate": {"formula": "MgF2", "space_group": "P4_2/mnm", "lattice_lengths_A": [4.586, 4.586, 3.027], "face": "(100)", "cells_in_the_ending": 1, "outer_planes_before_relaxing": "F, Mg at 0.9 Å, F at 1.8 Å, F at 2.3 Å", "on_the_relaxed_bare_face": "each element's outermost atom lies at a depth of 0.0 Å for F and 1.0 Å for Mg", "hse06_gap_eV": 9.63, "r2scan_rvv10_gap_without_spin_orbit_coupling_eV": 8.14, "spin_orbit_coupling_included": false, "bare_ionisation_energy_eV": 11.62, "bare_electron_affinity_eV": 1.99}, "film": {"formula": "Sr2Nb5O9", "space_group": "P4/mmm", "lattice_lengths_A": [4.14, 4.14, 12.001], "face": "(001)", "cells_in_the_ending": 1, "outer_planes_before_relaxing": "SrO, NbO₂ at 2.0 Å", "on_the_relaxed_bare_face": "each element's outermost atom lies at a depth of 0.0 Å for O, 0.2 Å for Sr and 1.9 Å for Nb", "note": "The lattice lengths are the unstrained crystal's, and the bare levels the strained film's.", "bare_work_function_eV": 1.95}, "fit": "5 cells of Sr₂Nb₅O₉(001) on 6 of MgF₂(100), with [2-10] along [001], in 83.3 Å² and 224 atoms; the film is strained by −0.9% and −1.9% in the plane and +0.9% along its normal", "values": {"electron_barrier_eV": 0.77, "hole_barrier_eV": 8.86, "work_of_separation_J_per_m2": 0.64, "shortest_distance_across_A": 2.02, "interface_dipole_eV": -0.81}, "standard_errors": {}, "definitions": {"electron_barrier_eV": "The substrate's conduction edge less the Fermi level.", "hole_barrier_eV": "The Fermi level less the substrate's valence edge.", "work_of_separation_J_per_m2": "The energy to part the interface into two relaxed slabs, with the film still strained.", "shortest_distance_across_A": "The shortest distance between an atom of the substrate and one of the film.", "interface_dipole_eV": "How far joining raises the film's levels against the substrate's, from where a common vacuum level puts them."}, "search": ["the learned potential PET-MAD, with D3's dispersion, relaxed 32 placings of 2 pairs of endings, and has a work of separation of 1.00 J/m² for this one", "MgF₂ ends, before relaxing and in one cell of its face, in F, Mg at 0.9 Å, F at 1.8 Å, F at 2.3 Å", "Sr₂Nb₅O₉ ends, before relaxing and in one cell of its face, in SrO, NbO₂ at 2.0 Å"], "other_endings": ["in the same DFT with Sr₂Nb₅O₉ ending in NbO₂, Nb₂O at 2.1 Å, which ranks 0.23 J/m² behind: electron barrier 1.24 eV, hole barrier 8.39 eV, dipole −0.45 eV and work of separation 0.40 J/m², with a bare work function of 2.78 eV for Sr₂Nb₅O₉ and Nb–F nearest across (its joined cell's furthest atom, of F, moved 0.94 Å)"], "bonding": "shortest distance across 2.02 Å (O–Mg, the film's atom first); contacts within 1.17 times their covalent radii and 0.7 Å of both atoms' shortest: O–Mg 2.4 per nm² at 2.02–2.04 Å, Sr–F 7.2 per nm² at 2.38–2.62 Å", "structure": {"cell_A": [[9.08, 0.0, 0.0], [0.0, 9.173, 0.0], [0.0, 0.0, 43.2]], "symbols": "F Mg F F Mg F F Mg F F Mg F F Mg F F Mg F F Mg F F Mg F F Mg F F Mg F F Mg F F Mg F F Mg F F Mg F F Mg F F Mg F F Mg F F Mg F F Mg F F Mg F F Mg F F Mg F F Mg F F Mg F F Mg F F Mg F F Mg F F Mg F F Mg F F Mg F F Mg F F Mg F F Mg F F Mg F F Mg F F Mg F F Mg F F Mg F F Mg F F Mg F F Mg F F Mg F F Mg F F Mg F F Mg F F Mg F F Mg F F Mg F O O Nb Nb Nb O Nb O O Sr O Nb O O O Sr O O Nb Nb Nb O Nb O O Sr O Nb O O O Sr O O Nb Nb Nb O Nb O O Sr O Nb O O O Sr O O Nb Nb Nb O Nb O O Sr O Nb O O O Sr O O Nb Nb Nb O Nb O O Sr O Nb O O O Sr", "substrate_atoms": 144, "positions_from_the_learned_potential_A": [[9.08, 1.64, 6.59], [1.51, 2.24, 7.57], [9.08, 3.31, 8.42], [1.51, 0.95, 9.03], [9.08, 0.0, 9.91], [1.51, 3.66, 10.8], [0.0, 1.37, 11.32], [1.51, 2.29, 12.22], [0.0, 3.2, 13.12], [1.51, 0.9, 13.61], [0.0, 0.0, 14.51], [1.51, 3.68, 15.42], [0.0, 1.39, 15.9], [1.51, 2.29, 16.8], [0.0, 3.2, 17.71], [1.51, 0.9, 18.19], [0.0, 0.0, 19.1], [1.51, 3.66, 20.04], [9.06, 1.33, 20.6], [1.52, 2.22, 21.39], [0.05, 3.23, 22.32], [1.57, 1.02, 23.09], [0.05, 9.09, 23.49], [1.51, 4.72, 24.75], [9.08, 6.22, 6.59], [1.51, 6.82, 7.57], [9.08, 7.89, 8.42], [1.51, 5.54, 9.03], [9.08, 4.59, 9.91], [1.51, 8.25, 10.8], [0.0, 5.96, 11.32], [1.51, 6.88, 12.22], [0.0, 7.78, 13.12], [1.51, 5.49, 13.61], [0.0, 4.59, 14.51], [1.51, 8.27, 15.42], [0.0, 5.97, 15.9], [1.51, 6.88, 16.8], [0.0, 7.78, 17.71], [1.51, 5.49, 18.19], [0.0, 4.59, 19.1], [1.52, 8.31, 20.03], [9.06, 5.95, 20.5], [1.55, 6.92, 21.29], [0.0, 7.74, 22.21], [1.51, 5.48, 22.54], [9.04, 4.74, 23.49], [1.32, 8.22, 24.68], [3.03, 1.64, 6.59], [4.54, 2.24, 7.57], [3.03, 3.31, 8.42], [4.54, 0.95, 9.03], [3.03, 0.0, 9.91], [4.54, 3.66, 10.8], [3.03, 1.37, 11.32], [4.54, 2.29, 12.22], [3.03, 3.2, 13.12], [4.54, 0.9, 13.61], [3.03, 0.0, 14.51], [4.54, 3.68, 15.42], [3.03, 1.39, 15.9], [4.54, 2.29, 16.8], [3.03, 3.2, 17.71], [4.54, 0.9, 18.19], [3.03, 0.0, 19.1], [4.55, 3.66, 20.07], [3.06, 1.3, 20.61], [4.55, 2.28, 21.48], [2.98, 3.17, 22.27], [4.51, 1.02, 23.22], [3.14, 8.93, 24.22], [4.2, 3.61, 24.6], [3.03, 6.22, 6.59], [4.54, 6.82, 7.57], [3.03, 7.89, 8.42], [4.54, 5.54, 9.03], [3.03, 4.59, 9.91], [4.54, 8.25, 10.8], [3.03, 5.96, 11.32], [4.54, 6.88, 12.22], [3.03, 7.78, 13.12], [4.54, 5.49, 13.61], [3.03, 4.59, 14.51], [4.54, 8.27, 15.42], [3.03, 5.97, 15.9], [4.54, 6.88, 16.8], [3.03, 7.78, 17.71], [4.54, 5.49, 18.19], [3.03, 4.59, 19.1], [4.53, 8.28, 20.06], [3.09, 5.98, 20.55], [4.55, 6.91, 21.46], [3.02, 7.78, 22.49], [4.56, 5.64, 23.08], [2.98, 4.59, 23.47], [4.94, 8.09, 24.61], [6.05, 1.64, 6.59], [7.57, 2.24, 7.57], [6.05, 3.31, 8.42], [7.57, 0.95, 9.03], [6.05, 0.0, 9.91], [7.57, 3.66, 10.8], [6.05, 1.37, 11.32], [7.57, 2.29, 12.22], [6.05, 3.2, 13.12], [7.57, 0.9, 13.61], [6.05, 0.0, 14.51], [7.57, 3.68, 15.42], [6.05, 1.39, 15.9], [7.57, 2.29, 16.8], [6.05, 3.2, 17.71], [7.57, 0.9, 18.19], [6.05, 0.0, 19.1], [7.56, 3.71, 20.06], [6.05, 1.34, 20.65], [7.54, 2.38, 21.44], [6.01, 3.25, 22.48], [7.64, 1.05, 22.88], [6.14, 0.02, 23.56], [7.72, 3.81, 24.54], [6.05, 6.22, 6.59], [7.57, 6.82, 7.57], [6.05, 7.89, 8.42], [7.57, 5.54, 9.03], [6.05, 4.59, 9.91], [7.57, 8.25, 10.8], [6.05, 5.96, 11.32], [7.57, 6.88, 12.22], [6.05, 7.78, 13.12], [7.57, 5.49, 13.61], [6.05, 4.59, 14.51], [7.57, 8.27, 15.42], [6.05, 5.97, 15.9], [7.57, 6.88, 16.8], [6.05, 7.78, 17.71], [7.57, 5.49, 18.19], [6.05, 4.59, 19.1], [7.57, 8.26, 20.01], [6.01, 5.92, 20.57], [7.54, 6.83, 21.33], [6.1, 7.88, 22.2], [7.46, 5.74, 23.01], [5.93, 4.58, 24.16], [7.66, 8.56, 24.66], [7.03, 5.94, 36.61], [4.3, 6.86, 36.61], [5.22, 5.03, 36.49], [7.03, 5.94, 34.54], [4.31, 6.85, 34.54], [6.12, 7.77, 34.39], [5.21, 5.02, 32.48], [7.03, 5.94, 32.34], [4.31, 6.85, 32.34], [6.1, 7.78, 30.58], [5.01, 5.1, 30.28], [5.22, 5.05, 28.34], [7.0, 5.97, 28.63], [4.28, 6.87, 28.06], [5.73, 5.07, 26.29], [6.34, 7.58, 26.56], [8.84, 2.28, 36.61], [6.12, 3.19, 36.61], [7.03, 1.36, 36.49], [8.85, 2.27, 34.54], [6.12, 3.18, 34.54], [7.94, 4.1, 34.39], [7.03, 1.35, 32.48], [8.85, 2.27, 32.34], [6.12, 3.18, 32.34], [7.95, 4.09, 30.56], [6.89, 1.26, 30.41], [7.02, 1.34, 28.44], [8.84, 2.26, 28.72], [6.08, 3.21, 28.53], [7.03, 1.54, 26.55], [8.02, 4.02, 26.85], [3.39, 4.11, 36.61], [0.67, 5.02, 36.61], [1.58, 3.19, 36.49], [3.4, 4.1, 34.54], [0.68, 5.01, 34.54], [2.49, 5.93, 34.39], [1.58, 3.18, 32.48], [3.4, 4.1, 32.34], [0.67, 5.02, 32.34], [2.49, 5.94, 30.61], [1.72, 3.25, 30.42], [1.63, 3.17, 28.46], [3.41, 4.13, 28.12], [0.74, 5.01, 28.54], [1.33, 2.85, 26.62], [2.24, 6.01, 26.67], [5.21, 0.44, 36.61], [2.49, 1.35, 36.61], [3.4, 8.69, 36.49], [5.21, 0.43, 34.54], [2.49, 1.34, 34.54], [4.3, 2.27, 34.39], [3.4, 8.69, 32.48], [5.21, 0.43, 32.34], [2.49, 1.35, 32.34], [4.32, 2.28, 30.58], [3.45, 8.54, 30.29], [3.43, 8.71, 28.34], [5.22, 0.38, 28.33], [2.57, 1.37, 28.61], [3.19, 0.02, 26.31], [4.35, 2.25, 26.64], [1.58, 7.78, 36.61], [7.94, 8.69, 36.61], [8.85, 6.86, 36.49], [1.58, 7.77, 34.54], [7.94, 8.68, 34.54], [0.67, 0.43, 34.39], [8.85, 6.85, 32.48], [1.58, 7.77, 32.34], [7.94, 8.69, 32.34], [0.69, 0.44, 30.57], [8.93, 6.91, 30.41], [8.84, 6.86, 28.47], [1.58, 7.82, 28.3], [7.96, 8.69, 28.38], [8.76, 6.53, 26.58], [0.68, 0.5, 26.71]], "relaxed_positions_A": [[9.08, 1.64, 6.59], [1.51, 2.24, 7.57], [9.08, 3.31, 8.42], [1.51, 0.95, 9.03], [9.08, 0.0, 9.91], [1.51, 3.66, 10.8], [0.0, 1.37, 11.32], [1.51, 2.29, 12.22], [0.0, 3.2, 13.12], [1.51, 0.9, 13.61], [0.0, 0.0, 14.51], [1.51, 3.68, 15.42], [0.0, 1.39, 15.9], [1.51, 2.29, 16.8], [0.0, 3.2, 17.71], [1.51, 0.9, 18.19], [0.0, 0.0, 19.1], [1.51, 3.64, 19.98], [9.04, 1.36, 20.54], [1.49, 2.24, 21.4], [0.03, 3.3, 22.28], [1.49, 1.07, 22.99], [0.04, 9.1, 23.5], [1.53, 4.74, 24.75], [9.08, 6.22, 6.59], [1.51, 6.82, 7.57], [9.08, 7.89, 8.42], [1.51, 5.54, 9.03], [9.08, 4.59, 9.91], [1.51, 8.25, 10.8], [0.0, 5.96, 11.32], [1.51, 6.88, 12.22], [0.0, 7.78, 13.12], [1.51, 5.49, 13.61], [0.0, 4.59, 14.51], [1.51, 8.27, 15.42], [0.0, 5.97, 15.9], [1.51, 6.88, 16.8], [0.0, 7.78, 17.71], [1.51, 5.49, 18.19], [0.0, 4.59, 19.1], [1.53, 8.28, 19.97], [9.08, 5.98, 20.46], [1.57, 6.94, 21.32], [0.02, 7.82, 22.14], [1.51, 5.49, 22.55], [9.04, 4.76, 23.56], [1.35, 8.27, 24.62], [3.03, 1.64, 6.59], [4.54, 2.24, 7.57], [3.03, 3.31, 8.42], [4.54, 0.95, 9.03], [3.03, 0.0, 9.91], [4.54, 3.66, 10.8], [3.03, 1.37, 11.32], [4.54, 2.29, 12.22], [3.03, 3.2, 13.12], [4.54, 0.9, 13.61], [3.03, 0.0, 14.51], [4.54, 3.68, 15.42], [3.03, 1.39, 15.9], [4.54, 2.29, 16.8], [3.03, 3.2, 17.71], [4.54, 0.9, 18.19], [3.03, 0.0, 19.1], [4.55, 3.64, 20.02], [3.04, 1.32, 20.57], [4.54, 2.26, 21.52], [2.98, 3.21, 22.2], [4.52, 0.98, 23.17], [3.19, 8.86, 24.3], [4.19, 3.51, 24.55], [3.03, 6.22, 6.59], [4.54, 6.82, 7.57], [3.03, 7.89, 8.42], [4.54, 5.54, 9.03], [3.03, 4.59, 9.91], [4.54, 8.25, 10.8], [3.03, 5.96, 11.32], [4.54, 6.88, 12.22], [3.03, 7.78, 13.12], [4.54, 5.49, 13.61], [3.03, 4.59, 14.51], [4.54, 8.27, 15.42], [3.03, 5.97, 15.9], [4.54, 6.88, 16.8], [3.03, 7.78, 17.71], [4.54, 5.49, 18.19], [3.03, 4.59, 19.1], [4.53, 8.25, 20.02], [3.1, 5.99, 20.51], [4.56, 6.91, 21.5], [3.03, 7.8, 22.46], [4.54, 5.6, 23.06], [2.97, 4.55, 23.5], [4.97, 8.01, 24.55], [6.05, 1.64, 6.59], [7.57, 2.24, 7.57], [6.05, 3.31, 8.42], [7.57, 0.95, 9.03], [6.05, 0.0, 9.91], [7.57, 3.66, 10.8], [6.05, 1.37, 11.32], [7.57, 2.29, 12.22], [6.05, 3.2, 13.12], [7.57, 0.9, 13.61], [6.05, 0.0, 14.51], [7.57, 3.68, 15.42], [6.05, 1.39, 15.9], [7.57, 2.29, 16.8], [6.05, 3.2, 17.71], [7.57, 0.9, 18.19], [6.05, 0.0, 19.1], [7.56, 3.69, 20.01], [6.05, 1.36, 20.6], [7.53, 2.41, 21.47], [6.0, 3.25, 22.43], [7.63, 1.05, 22.85], [6.16, 0.02, 23.63], [7.68, 3.83, 24.52], [6.05, 6.22, 6.59], [7.57, 6.82, 7.57], [6.05, 7.89, 8.42], [7.57, 5.54, 9.03], [6.05, 4.59, 9.91], [7.57, 8.25, 10.8], [6.05, 5.96, 11.32], [7.57, 6.88, 12.22], [6.05, 7.78, 13.12], [7.57, 5.49, 13.61], [6.05, 4.59, 14.51], [7.57, 8.27, 15.42], [6.05, 5.97, 15.9], [7.57, 6.88, 16.8], [6.05, 7.78, 17.71], [7.57, 5.49, 18.19], [6.05, 4.59, 19.1], [7.57, 8.23, 19.94], [6.02, 5.94, 20.54], [7.55, 6.86, 21.35], [6.11, 7.94, 22.16], [7.52, 5.76, 22.95], [5.87, 4.56, 24.29], [7.67, 8.5, 24.62], [7.02, 5.89, 36.6], [4.3, 6.8, 36.6], [5.21, 4.97, 36.48], [7.03, 5.89, 34.53], [4.3, 6.8, 34.53], [6.12, 7.72, 34.38], [5.21, 4.97, 32.47], [7.03, 5.88, 32.33], [4.3, 6.8, 32.33], [6.12, 7.73, 30.61], [5.05, 5.03, 30.3], [5.22, 5.0, 28.37], [7.02, 5.91, 28.6], [4.29, 6.83, 28.1], [5.68, 5.04, 26.26], [6.32, 7.56, 26.6], [8.84, 2.22, 36.6], [6.12, 3.14, 36.6], [7.03, 1.31, 36.48], [8.84, 2.22, 34.53], [6.12, 3.13, 34.53], [7.93, 4.05, 34.38], [7.03, 1.3, 32.47], [8.84, 2.22, 32.33], [6.12, 3.13, 32.33], [7.95, 4.04, 30.59], [6.95, 1.22, 30.39], [7.02, 1.29, 28.43], [8.84, 2.2, 28.65], [6.09, 3.15, 28.5], [6.99, 1.45, 26.49], [8.0, 3.98, 26.87], [3.39, 4.06, 36.6], [0.67, 4.97, 36.6], [1.58, 3.14, 36.48], [3.39, 4.05, 34.53], [0.67, 4.96, 34.53], [2.48, 5.88, 34.38], [1.58, 3.13, 32.47], [3.39, 4.05, 32.33], [0.67, 4.97, 32.33], [2.47, 5.88, 30.65], [1.69, 3.19, 30.41], [1.62, 3.12, 28.45], [3.41, 4.08, 28.13], [0.72, 4.96, 28.53], [1.33, 2.84, 26.58], [2.27, 5.92, 26.74], [5.21, 0.39, 36.6], [2.48, 1.3, 36.6], [3.4, 8.64, 36.48], [5.21, 0.38, 34.53], [2.49, 1.29, 34.53], [4.3, 2.21, 34.38], [3.39, 8.64, 32.47], [5.21, 0.38, 32.33], [2.49, 1.3, 32.33], [4.32, 2.22, 30.61], [3.44, 8.52, 30.31], [3.42, 8.66, 28.37], [5.23, 0.35, 28.36], [2.55, 1.32, 28.58], [3.24, -0.05, 26.3], [4.35, 2.2, 26.68], [1.58, 7.73, 36.6], [7.93, 8.64, 36.6], [8.84, 6.81, 36.48], [1.58, 7.72, 34.53], [7.94, 8.63, 34.53], [0.67, 0.38, 34.38], [8.84, 6.8, 32.47], [1.58, 7.72, 32.33], [7.93, 8.64, 32.33], [0.67, 0.4, 30.6], [8.91, 6.87, 30.4], [8.84, 6.81, 28.45], [1.58, 7.76, 28.3], [7.95, 8.64, 28.35], [8.77, 6.49, 26.54], [0.7, 0.46, 26.76]], "largest_force_eV_per_A": 0.049}, "run_times": ["structure search with the learned potential PET-MAD and D3 (224 atoms): 534 s on 16 vCPUs (AMD EPYC).", "r²SCAN+rVV10 potentials and edges of a bulk crystal in our DFT code (6 atoms): 3 s on 16 vCPUs (AMD EPYC).", "HSE06 band edges of a bulk crystal in our DFT code (6 atoms): 5 s on 16 vCPUs (Intel Xeon).", "r²SCAN+rVV10 relaxation of a slab in our DFT code, 2 runs (144 to 224 atoms): 68 to 868 s each on 16 vCPUs (Intel Xeon).", "r²SCAN+rVV10 single point of a slab in our DFT code, 2 runs (144 to 224 atoms): 107 to 550 s each on 16 vCPUs (AMD EPYC, Intel Xeon).", "r²SCAN+rVV10 relaxation of a slab in our DFT code, 4 runs (80 to 224 atoms): 474 to 6,478 s each on 16 vCPUs (Intel Xeon).", "r²SCAN+rVV10 single point of a slab in our DFT code, 2 runs (80 atoms): 193 to 868 s each on 16 vCPUs (AMD EPYC, Intel Xeon).", "r²SCAN+rVV10 single point of a slab in our DFT code (224 atoms): 1,145 s on 60 vCPUs (Intel Xeon)."]}